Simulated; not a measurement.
{"formula": "Ba4TiRu3O12", "space_group": "R-3m", "property": "magnetic ground state among collinear orders", "method": {"name": "r²SCAN", "program": "dft", "known_error": "On insulators without a U in our tests, it told rightly whether a magnet has a net moment or is an antiferromagnet in 124 of 135, missed measured ordered moments by 0.4 μB on average, and gave an order to 9 of 22 that really have none. Its competing phases and elements may have used one too. Put on one zero, their energies agreed within 0.13 meV per atom in nine of ten, but about one magnetic run in fifty ended in another state."}, "notes": ["The moments are spins alone, and a site's is that within a sphere whose radius is about 0.4 of its atom's shortest bond. That holds only a third to three quarters of a 4d or 5d ion's spin.", "A label such as Ru2 counts that element's sites, in the structure's order."], "caution": "Some of these results are doubtful; see the notes after them.", "values": {"magnetic_order": "antiferromagnetic", "kind_of_order_is_decided_in_this_method": true, "net_moment_μB_per_formula_unit": 0.0, "site_moments_μB": {"Ru2": [1.08, -1.08], "O1": [0.1, -0.1], "O2": [0.08, -0.08]}, "list_of_orders": [{"order": "the ground state's order (spins opposed in all of the Ru2–Ru2 pairs at 5.05 Å and all at 5.52 Å)", "energy_meV_per_magnetic_atom": -19.7}, {"order": "parallel spins", "energy_meV_per_magnetic_atom": 0}, {"order": "spins opposed in none of the Ru2–Ru2 pairs at 5.05 Å and 1/3 at 5.52 Å", "energy_meV_per_magnetic_atom": 5.8}, {"order": "spins opposed in none of the Ru2–Ru2 pairs at 5.05 Å and 2/3 at 5.52 Å", "energy_meV_per_magnetic_atom": 6.3}]}, "structure": {"cell": {"a": 5.729, "c": 28.514}, "sites": [["Ba", "6c", 0, 0, 0.1262], ["Ba", "6c", 0, 0, 0.289], ["Ti", "3a", 0, 0, 0], ["Ru", "3b", 0, 0, 0.5], ["Ru", "6c", 0, 0, 0.4109], ["O", "18h", 0.1556, 0.8444, 0.4547], ["O", "18h", 0.1645, 0.8355, 0.0391]], "relaxed_in": "r²SCAN", "starting_structure": "a guess, made by putting other elements into another crystal's structure, and relaxing or resizing it with learned potentials"}, "ground_state": {"method": "r²SCAN", "program": "dft", "energy_above_hull_meV_per_atom": 3}, "notes_on_the_results": {"notes": ["By their coarse meshes of k-points, the list's energies can be several meV off.", "Spins are opposed in all of the Ru2–Ru2 pairs at 5.08 Å and in all at 5.53 Å. The spins form alternating (001) layers, 4.4 to 5.1 Å apart.", "This is the lowest state found from 13 collinear starts. The list's distances and energies, per magnetic atom, are from rougher runs with fewer k-points, on the structure relaxed from parallel spins. With the two compared states relaxed and with the full k-points, this state lies 26 meV per magnetic atom below parallel spins. The list leaves out further states, from +15.7 up. In the list, the states at 0 and +5.8 are metals. The atoms that count as magnetic here are 2/3 of the Ru.", "Without a U, the gap in r²SCAN of a compound with moments on an open d shell can be several times too narrow.", "The ground state leaves out spin–orbit coupling, which is strong on Ru, and can change or remove the moments, and with them the order and any gap."]}}